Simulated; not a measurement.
{"series": "Reactions with SiH(CH3)3 in the gas: exchange of ligands, by its Si–H, at a precursor's Br", "what_changes": "the precursor, which may be a fragment of one or the product of its earlier exchanges, and may never have been made", "about": "These values are gathered from the members' own records, and the series may have further members that aren't given here. A pair of members is compared in the methods that have both. The methods disagree on it if two put it in opposite orders, each by more than any stated margin, and it's otherwise too close to tell if one is within that margin. Signs are counted likewise. A percentage is null where the mean size is within the margin. Agreement between methods doesn't show that they're right.", "quantities": [{"quantity": "the reaction's enthalpy at 298 K, in kJ/mol", "methods_and_checks": ["Single points in def2-TZVPD in PySCF, on ωB97X-D3(BJ) structures (or in a few cases ωB97X-V's) that the learned potential OrbMol-v2 proposed, with harmonic thermal terms. Each is one reaction of free molecules in the gas, which was listed by rule, and the pair may react faster in another way. Against measurements on small molecules, ωB97M-V missed three of our five marks. Its reaction enthalpies are off by 7 kJ/mol on average (8%) in 27 cases with no transition metal, which passed, and by 20 (24%) in 14 with one, which missed. Its 16 rates of abstraction are off threefold on average, which passed. Its 12 other rates are off twentyfold, and their changes between like cases by 106%, which missed. The worst are its only two of transition metals: Ti(NMe2)4 with NH3 is ten million times too slow, for no known reason, and Fe(CO)4 with H2, which changes spin, 20,000 times too fast. Its 20 activation energies are off by 7 kJ/mol (42%), which missed. In that order CCSD(T), which lacks that Ti case, is off by 6%, 16%, elevenfold, eightfold and 21%. Four more cases have no calculated rate. Nearly all the rates are of silanes and germanes, and none is of Mo, W, Ru, Rh or Ir, nor of an exchange between centres, a silylation, an addition to an oxo or a transfer of O."], "members": [{"member": "BBr3 + SiH(CH3)3 → BHBr2 + SiBr(CH3)3", "ωB97M-V": -50.4, "PW6B95-D3(BJ)": -47.7, "PBE0-D3(BJ)": -47.6, "r²SCAN-D4": -46.5}, {"member": "MoBr4 + SiH(CH3)3 → MoHBr3 + SiBr(CH3)3 (MoBr4 as a triplet) (MoHBr3 as a triplet)", "ωB97M-V": -2.3, "PW6B95-D3(BJ)": 14.7, "PBE0-D3(BJ)": 8.8, "r²SCAN-D4": 13.9}, {"member": "MoO2Br2 + SiH(CH3)3 → MoH(O)2Br + SiBr(CH3)3", "ωB97M-V": 13.4, "PW6B95-D3(BJ)": 27.3, "PBE0-D3(BJ)": 24.9, "r²SCAN-D4": 33.0}, {"member": "NbBr5 + SiH(CH3)3 → NbHBr4 + SiBr(CH3)3", "ωB97M-V": -26.4, "PW6B95-D3(BJ)": -7.3, "PBE0-D3(BJ)": -14.1, "r²SCAN-D4": -6.1}, {"member": "ScBr3 + SiH(CH3)3 → ScHBr2 + SiBr(CH3)3", "ωB97M-V": 102.6, "PW6B95-D3(BJ)": 114.1, "PBE0-D3(BJ)": 111.3, "r²SCAN-D4": 118.5}, {"member": "SiBr4 + SiH(CH3)3 → SiHBr3 + SiBr(CH3)3", "ωB97M-V": -32.0, "PW6B95-D3(BJ)": -29.6, "PBE0-D3(BJ)": -31.5, "r²SCAN-D4": -31.7}, {"member": "TaBr5 + SiH(CH3)3 → TaHBr4 + SiBr(CH3)3", "ωB97M-V": -4.7, "PW6B95-D3(BJ)": 9.1, "PBE0-D3(BJ)": 2.6, "r²SCAN-D4": 6.9}, {"member": "TiBr4 + SiH(CH3)3 → TiHBr3 + SiBr(CH3)3", "ωB97M-V": 49.3, "PW6B95-D3(BJ)": 68.3, "PBE0-D3(BJ)": 65.9, "r²SCAN-D4": 76.8}, {"member": "WBr5 + SiH(CH3)3 → WHBr4 + SiBr(CH3)3", "note": "Its own record has doubts.", "ωB97M-V": -42.4, "PW6B95-D3(BJ)": -26.9, "PBE0-D3(BJ)": -34.5, "r²SCAN-D4": -30.7}], "agreement": {"margin": 4.0, "all methods": {"on_each_member's_sign": {"agree": 7, "disagree": 1, "too_close_to_tell": 1}, "on_each_pair's_order": {"agree": 34, "disagree": 0, "too_close_to_tell": 2}}, "PW6B95-D3(BJ) against ωB97M-V": {"on_each_member's_sign": {"agree": 7, "disagree": 1, "too_close_to_tell": 1}, "on_each_pair's_order": {"agree": 34, "disagree": 0, "too_close_to_tell": 2}, "mean_difference": 12.8, "mean_absolute_difference_as_percent_of_the_mean_size": 35.5, "mean_absolute_difference_in_changes_between_members_as_percent_of_their_mean_size": 12.8}, "PBE0-D3(BJ) against ωB97M-V": {"on_each_member's_sign": {"agree": 7, "disagree": 0, "too_close_to_tell": 2}, "on_each_pair's_order": {"agree": 34, "disagree": 0, "too_close_to_tell": 2}, "mean_difference": 8.74, "mean_absolute_difference_as_percent_of_the_mean_size": 24.3, "mean_absolute_difference_in_changes_between_members_as_percent_of_their_mean_size": 10.4}, "r²SCAN-D4 against ωB97M-V": {"on_each_member's_sign": {"agree": 7, "disagree": 1, "too_close_to_tell": 1}, "on_each_pair's_order": {"agree": 34, "disagree": 0, "too_close_to_tell": 2}, "mean_difference": 14.1, "mean_absolute_difference_as_percent_of_the_mean_size": 39.3, "mean_absolute_difference_in_changes_between_members_as_percent_of_their_mean_size": 17.8}}}, {"quantity": "the enthalpy of the fastest path's highest saddle over the free reactants at 298 K, in kJ/mol", "methods_and_checks": ["Single points in def2-TZVPD in PySCF, on ωB97X-D3(BJ) structures (or in a few cases ωB97X-V's) that the learned potential OrbMol-v2 proposed, with harmonic thermal terms. Each is one reaction of free molecules in the gas, which was listed by rule, and the pair may react faster in another way. Against measurements on small molecules, ωB97M-V missed three of our five marks. Its reaction enthalpies are off by 7 kJ/mol on average (8%) in 27 cases with no transition metal, which passed, and by 20 (24%) in 14 with one, which missed. Its 16 rates of abstraction are off threefold on average, which passed. Its 12 other rates are off twentyfold, and their changes between like cases by 106%, which missed. The worst are its only two of transition metals: Ti(NMe2)4 with NH3 is ten million times too slow, for no known reason, and Fe(CO)4 with H2, which changes spin, 20,000 times too fast. Its 20 activation energies are off by 7 kJ/mol (42%), which missed. In that order CCSD(T), which lacks that Ti case, is off by 6%, 16%, elevenfold, eightfold and 21%. Four more cases have no calculated rate. Nearly all the rates are of silanes and germanes, and none is of Mo, W, Ru, Rh or Ir, nor of an exchange between centres, a silylation, an addition to an oxo or a transfer of O."], "members": [{"member": "BBr3 + SiH(CH3)3 → BHBr2 + SiBr(CH3)3", "ωB97M-V": 39.7, "PW6B95-D3(BJ)": 38.0, "PBE0-D3(BJ)": 29.6, "r²SCAN-D4": 40.3}, {"member": "MoBr4 + SiH(CH3)3 → MoHBr3 + SiBr(CH3)3 (MoBr4 as a triplet) (MoHBr3 as a triplet)", "ωB97M-V": 62.9, "PW6B95-D3(BJ)": 58.3, "PBE0-D3(BJ)": 55.6, "r²SCAN-D4": 68.6}, {"member": "MoO2Br2 + SiH(CH3)3 → MoH(O)2Br + SiBr(CH3)3", "ωB97M-V": 76.5, "PW6B95-D3(BJ)": 74.1, "PBE0-D3(BJ)": 69.1, "r²SCAN-D4": 79.2}, {"member": "NbBr5 + SiH(CH3)3 → NbHBr4 + SiBr(CH3)3", "ωB97M-V": 31.0, "PW6B95-D3(BJ)": 30.9, "PBE0-D3(BJ)": 28.1, "r²SCAN-D4": 43.1}, {"member": "SiBr4 + SiH(CH3)3 → SiHBr3 + SiBr(CH3)3", "ωB97M-V": 157.8, "PW6B95-D3(BJ)": 146.1, "PBE0-D3(BJ)": 144.1, "r²SCAN-D4": 152.1}, {"member": "TaBr5 + SiH(CH3)3 → TaHBr4 + SiBr(CH3)3", "ωB97M-V": 37.7, "PW6B95-D3(BJ)": 36.3, "PBE0-D3(BJ)": 34.7, "r²SCAN-D4": 47.2}, {"member": "TiBr4 + SiH(CH3)3 → TiHBr3 + SiBr(CH3)3", "ωB97M-V": 89.9, "PW6B95-D3(BJ)": 83.9, "PBE0-D3(BJ)": 79.4, "r²SCAN-D4": 93.5}, {"member": "WBr5 + SiH(CH3)3 → WHBr4 + SiBr(CH3)3", "note": "Its own record has doubts.", "ωB97M-V": 12.0, "PW6B95-D3(BJ)": 11.9, "PBE0-D3(BJ)": 9.3, "r²SCAN-D4": 24.6}], "agreement": {"margin": 4.0, "all methods": {"on_each_member's_sign": {"agree": 8, "disagree": 0}, "on_each_pair's_order": {"agree": 26, "disagree": 0, "too_close_to_tell": 2}}, "PW6B95-D3(BJ) against ωB97M-V": {"on_each_member's_sign": {"agree": 8, "disagree": 0}, "on_each_pair's_order": {"agree": 27, "disagree": 0, "too_close_to_tell": 1}, "mean_difference": -3.5, "mean_absolute_difference_as_percent_of_the_mean_size": 5.5, "mean_absolute_difference_in_changes_between_members_as_percent_of_their_mean_size": 8.3}, "PBE0-D3(BJ) against ωB97M-V": {"on_each_member's_sign": {"agree": 8, "disagree": 0}, "on_each_pair's_order": {"agree": 26, "disagree": 0, "too_close_to_tell": 2}, "mean_difference": -7.2, "mean_absolute_difference_as_percent_of_the_mean_size": 11.3, "mean_absolute_difference_in_changes_between_members_as_percent_of_their_mean_size": 9.4}, "r²SCAN-D4 against ωB97M-V": {"on_each_member's_sign": {"agree": 8, "disagree": 0}, "on_each_pair's_order": {"agree": 26, "disagree": 0, "too_close_to_tell": 2}, "mean_difference": 5.14, "mean_absolute_difference_as_percent_of_the_mean_size": 10.3, "mean_absolute_difference_in_changes_between_members_as_percent_of_their_mean_size": 14.3}}}]}